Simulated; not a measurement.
{"series": "Diffusion of Sb in place of Si, with one Si vacancy, along grain boundaries of NiSi (MnP type)", "what_changes": "the boundary", "about": "These values are gathered from the members' own records, and the series may have further members that aren't given here. A pair of members is compared in the methods that have both. The methods disagree on it if two put it in opposite orders, each by more than any stated margin, and it's otherwise too close to tell if one is within that margin. Signs are counted likewise. A percentage is null where the mean size is within the margin. Agreement between methods doesn't show that they're right.", "quantities": [{"quantity": "migration barrier in the easiest direction, in eV", "methods_and_checks": ["r²SCAN forms and saddles in the DFT code, from a learned potential's search, with the other methods as single points on those structures, scaled to their own lattices. They're at 0 K, with one defect in a small periodic cell. Each migration barrier counts from the lowest state in its own cell, so a boundary that binds the mover can have a higher one than the crystal and still carry more. A migration barrier leaves out the cost of forming the defect. Antisites weren't sought beside a guest, while one of the host's own defects stands for any small group that was found with that atom less or more. Too few measurements could be compared to pass or fail our migration barriers in conducting compounds. The mean error of r²SCAN was 1.56 eV for 3 loosely measured activation energies of guests in films of TiN (205% of their size, with all of ours too high). Such measurements disagree widely, and a film may have open gaps between its grains."], "members": [{"member": "(011) twin boundary", "r²SCAN": 1.56, "PBEsol": 1.65, "RPBE": 1.46}, {"member": "(101) twin boundary", "r²SCAN": 1.4, "PBEsol": 1.46, "RPBE": 1.26}, {"member": "(110) twin boundary", "r²SCAN": 2.22, "PBEsol": 2.26, "RPBE": 2.02}, {"member": "(111) twin boundary", "note": "At the boundary a lone Si vacancy's lowest route passes through antisites in r²SCAN. Those weren't sought systematically beside the guest, so the guest's barrier may be too high, and its values don't compare with that vacancy's.", "r²SCAN": 3.24, "PBEsol": 3.32, "RPBE": 2.96}], "agreement": {"margin": 0.05, "all methods": {"on_each_member's_sign": {"agree": 4, "disagree": 0}, "on_each_pair's_order": {"agree": 6, "disagree": 0}}, "PBEsol against r²SCAN": {"on_each_member's_sign": {"agree": 4, "disagree": 0}, "on_each_pair's_order": {"agree": 6, "disagree": 0}, "mean_difference": 0.0675, "mean_absolute_difference_as_percent_of_the_mean_size": 3.2, "mean_absolute_difference_in_changes_between_members_as_percent_of_their_mean_size": 2.8}, "RPBE against r²SCAN": {"on_each_member's_sign": {"agree": 4, "disagree": 0}, "on_each_pair's_order": {"agree": 6, "disagree": 0}, "mean_difference": -0.18, "mean_absolute_difference_as_percent_of_the_mean_size": 8.6, "mean_absolute_difference_in_changes_between_members_as_percent_of_their_mean_size": 9.7}}}, {"quantity": "segregation energy of the lowest state, in eV (negative where it's bound)", "methods_and_checks": ["r²SCAN forms and saddles in the DFT code, from a learned potential's search, with the other methods as single points on those structures, scaled to their own lattices. They're at 0 K, with one defect in a small periodic cell. Each migration barrier counts from the lowest state in its own cell, so a boundary that binds the mover can have a higher one than the crystal and still carry more. A migration barrier leaves out the cost of forming the defect. Antisites weren't sought beside a guest, while one of the host's own defects stands for any small group that was found with that atom less or more. Too few measurements could be compared to pass or fail our migration barriers in conducting compounds. The mean error of r²SCAN was 1.56 eV for 3 loosely measured activation energies of guests in films of TiN (205% of their size, with all of ours too high). Such measurements disagree widely, and a film may have open gaps between its grains. "], "members": [{"member": "(011) twin boundary", "r²SCAN": -0.27, "PBEsol": -0.25, "RPBE": -0.24}, {"member": "(101) twin boundary", "r²SCAN": -0.37, "PBEsol": -0.33, "RPBE": -0.35}, {"member": "(110) twin boundary", "r²SCAN": -0.89, "PBEsol": -0.94, "RPBE": -0.8}, {"member": "(111) twin boundary", "note": "At the boundary a lone Si vacancy's lowest route passes through antisites in r²SCAN. Those weren't sought systematically beside the guest, so the guest's barrier may be too high, and its values don't compare with that vacancy's.", "r²SCAN": -1.72, "PBEsol": -1.99, "RPBE": -1.64}], "agreement": {"margin": 0.05, "all methods": {"on_each_member's_sign": {"agree": 4, "disagree": 0}, "on_each_pair's_order": {"agree": 6, "disagree": 0}}, "PBEsol against r²SCAN": {"on_each_member's_sign": {"agree": 4, "disagree": 0}, "on_each_pair's_order": {"agree": 6, "disagree": 0}, "mean_difference": -0.065, "mean_absolute_difference_as_percent_of_the_mean_size": 11.7, "mean_absolute_difference_in_changes_between_members_as_percent_of_their_mean_size": 20.5}, "RPBE against r²SCAN": {"on_each_member's_sign": {"agree": 4, "disagree": 0}, "on_each_pair's_order": {"agree": 6, "disagree": 0}, "mean_difference": 0.055, "mean_absolute_difference_as_percent_of_the_mean_size": 6.8, "mean_absolute_difference_in_changes_between_members_as_percent_of_their_mean_size": 5.3}}}, {"quantity": "migration barrier in the easiest direction less the perfect crystal's, in eV", "methods_and_checks": ["r²SCAN forms and saddles in the DFT code, from a learned potential's search, with the other methods as single points on those structures, scaled to their own lattices. They're at 0 K, with one defect in a small periodic cell. Each migration barrier counts from the lowest state in its own cell, so a boundary that binds the mover can have a higher one than the crystal and still carry more. A migration barrier leaves out the cost of forming the defect. Antisites weren't sought beside a guest, while one of the host's own defects stands for any small group that was found with that atom less or more. Too few measurements could be compared to pass or fail our migration barriers in conducting compounds. The mean error of r²SCAN was 1.56 eV for 3 loosely measured activation energies of guests in films of TiN (205% of their size, with all of ours too high). Such measurements disagree widely, and a film may have open gaps between its grains."], "members": [{"member": "(011) twin boundary", "r²SCAN": 0.08, "PBEsol": 0.08, "RPBE": 0.08}, {"member": "(101) twin boundary", "r²SCAN": -0.08, "PBEsol": -0.12, "RPBE": -0.11}, {"member": "(110) twin boundary", "r²SCAN": 0.74, "PBEsol": 0.68, "RPBE": 0.64}, {"member": "(111) twin boundary", "note": "At the boundary a lone Si vacancy's lowest route passes through antisites in r²SCAN. Those weren't sought systematically beside the guest, so the guest's barrier may be too high, and its values don't compare with that vacancy's.", "r²SCAN": 1.76, "PBEsol": 1.74, "RPBE": 1.58}], "agreement": {"margin": 0.05, "all methods": {"on_each_member's_sign": {"agree": 4, "disagree": 0}, "on_each_pair's_order": {"agree": 6, "disagree": 0}}, "PBEsol against r²SCAN": {"on_each_member's_sign": {"agree": 4, "disagree": 0}, "on_each_pair's_order": {"agree": 6, "disagree": 0}, "mean_difference": -0.03, "mean_absolute_difference_as_percent_of_the_mean_size": 4.5, "mean_absolute_difference_in_changes_between_members_as_percent_of_their_mean_size": 3.2}, "RPBE against r²SCAN": {"on_each_member's_sign": {"agree": 4, "disagree": 0}, "on_each_pair's_order": {"agree": 6, "disagree": 0}, "mean_difference": -0.0775, "mean_absolute_difference_as_percent_of_the_mean_size": 11.7, "mean_absolute_difference_in_changes_between_members_as_percent_of_their_mean_size": 9.9}}}, {"quantity": "activation energy of that mover's dilute flux in the easiest direction less the perfect crystal's, in eV (with the segregation energy counted)", "methods_and_checks": ["r²SCAN forms and saddles in the DFT code, from a learned potential's search, with the other methods as single points on those structures, scaled to their own lattices. They're at 0 K, with one defect in a small periodic cell. Each migration barrier counts from the lowest state in its own cell, so a boundary that binds the mover can have a higher one than the crystal and still carry more. A migration barrier leaves out the cost of forming the defect. Antisites weren't sought beside a guest, while one of the host's own defects stands for any small group that was found with that atom less or more. Too few measurements could be compared to pass or fail our migration barriers in conducting compounds. The mean error of r²SCAN was 1.56 eV for 3 loosely measured activation energies of guests in films of TiN (205% of their size, with all of ours too high). Such measurements disagree widely, and a film may have open gaps between its grains. "], "members": [{"member": "(011) twin boundary", "r²SCAN": -0.19, "PBEsol": -0.18, "RPBE": -0.16}, {"member": "(101) twin boundary", "r²SCAN": -0.45, "PBEsol": -0.45, "RPBE": -0.47}, {"member": "(110) twin boundary", "r²SCAN": -0.15, "PBEsol": -0.26, "RPBE": -0.16}, {"member": "(111) twin boundary", "note": "At the boundary a lone Si vacancy's lowest route passes through antisites in r²SCAN. Those weren't sought systematically beside the guest, so the guest's barrier may be too high, and its values don't compare with that vacancy's.", "r²SCAN": 0.04, "PBEsol": -0.25, "RPBE": -0.06}], "agreement": {"margin": 0.05, "all methods": {"on_each_member's_sign": {"agree": 3, "disagree": 0, "too_close_to_tell": 1}, "on_each_pair's_order": {"agree": 3, "disagree": 1, "too_close_to_tell": 2}}, "PBEsol against r²SCAN": {"on_each_member's_sign": {"agree": 3, "disagree": 0, "too_close_to_tell": 1}, "on_each_pair's_order": {"agree": 3, "disagree": 1, "too_close_to_tell": 2}, "mean_difference": -0.0975, "mean_absolute_difference_as_percent_of_the_mean_size": 49.4, "mean_absolute_difference_in_changes_between_members_as_percent_of_their_mean_size": 66.9}, "RPBE against r²SCAN": {"on_each_member's_sign": {"agree": 3, "disagree": 0, "too_close_to_tell": 1}, "on_each_pair's_order": {"agree": 5, "disagree": 0, "too_close_to_tell": 1}, "mean_difference": -0.025, "mean_absolute_difference_as_percent_of_the_mean_size": 19.3, "mean_absolute_difference_in_changes_between_members_as_percent_of_their_mean_size": 26.5}}}]}